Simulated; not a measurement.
{"title": "Ordered monolayers of R–PO(OH)₂ (R = 12,12,12-trifluorododecyl) on bare Ru(0001)", "method": "Plane-wave PAW DFT in VASP 6.6.1, at 0 K with no vibrations. rev-vdW-DF2 relaxed the structures, and r²SCAN+rVV10, optB88-vdW and BEEF-vdW are single points on those. The three vdW-DFs use VASP's recommended PAW datasets at 500 eV, and r²SCAN+rVV10 harder ones at 600 eV. The single points have real-space projectors, a dipole correction and on a metal a finer mesh of k-points than the relaxations. Smearing is Gaussian, of 0.15 eV on a metal and otherwise 0.03, and energies are extrapolated to none. At each density, rigid molecules with extended chains were packed from random starts, the learned potential PET-MAD-S with D3 relaxed and varied the best of those, and DFT relaxed the lowest few. The free molecule is the lowest of up to four conformers, with its chain extended. A second search on the potential began from the lowest arrangements of the heads and their protons that it had found with ethyl tails.", "known_errors": "This kind of calculation missed our marks against measured monolayers, each of which was compared at its measured density, or else at the one with the lowest energy per molecule. For 33 layers the change of work function was off by 0.5 to 0.6 eV (69 to 87%, by the functional), mostly too negative, which is about as poor as guessing one value. Only 8 of those were measured from a clean face, and there rev-vdW-DF2 was off by 0.4 eV (56%). The tilts of 22 were off by 23° (109%), mostly too large. The thicknesses of 13 were off by 18%, and the densities of 18 by 19%, both mostly too small. The energies are unchecked. A second, harder search of 55 random layers found a packing over 0.1 eV lower for 3 of them, by up to 0.3 eV (16%). It moved their changes of work function, which depend strongly on the packing, by about 0.14 eV (12%) on average, and by up to 1.6 eV. Finer k-points moved 16 layers' energies by at most 0.02 eV (0.3% on average). The layer is a perfect crystal with at most three molecules in its cell, on a flat face. So small a cell can space the heads unevenly, which overstates a layer's crowding. A real layer has disordered chains, domains and pinholes, and may rebuild the face, as thiolates do on Cu, Ag and Au by binding adatoms. The search started from the stated form of the head, with acidic protons free to move, so another form may be lower. No barrier to forming the layer, or to its falling apart, was calculated. The energies leave out the entropy that a gas loses on binding, and any solvent, so they don't by themselves say which density forms. ", "face": {"name": "bare Ru(0001)", "made": "The slab was cut from the bulk crystal, with 4 atomic layers. The lowest 2 are held at the bulk's places. It keeps the lattice constants of r²SCAN+rVV10, and was relaxed again in each layer's own cell."}, "molecule": {"formula": "C₁₂H₂₄F₃O₃P", "smiles": "OP(=O)(O)CCCCCCCCCCCC(F)(F)F", "R": "12,12,12-trifluorododecyl"}, "equation": "R–PO(OH)₂ → RPO₃H* + ½ H₂", "notation": "* marks what is on the face, and a negative energy is downhill from the clean face and the gas. A tilt is from the face's normal, and the thickness runs from the clean face's highest atom to each molecule's highest, both other than H, and is averaged over the cell's molecules. The change of work function is that of the vacuum level over the face, against that under the slab.", "layers": [{"molecules_per_nm²": 4.54, "area_per_molecule_Å²": 22.0, "molecules_in_the_cell": 2, "k_points": "5×9", "energy_of_the_equation_per_molecule_eV": {"rev-vdW-DF2": -3.03, "r²SCAN+rVV10": -3.39, "optB88-vdW": -3.53, "BEEF-vdW": -2.23}, "energy_per_area_in_rev-vdW-DF2_eV_per_nm²": -13.7, "change_of_work_function_eV": {"rev-vdW-DF2": -1.21, "r²SCAN+rVV10": -1.15, "optB88-vdW": -1.15, "BEEF-vdW": -0.96}, "work_function_of_the_clean_slab_eV": {"rev-vdW-DF2": 5.34, "r²SCAN+rVV10": 5.16, "optB88-vdW": 5.32, "BEEF-vdW": 5.23}, "tilt_of_each_tail_degrees": [35, 37], "thickness_Å": 16.7, "gauche_bonds_within_the_cell's_tails": 0, "each_molecule's_bonds_to_the_face_Å": ["O–Ru 2.20, O–Ru 2.22, O–Ru 2.34", "O–Ru 2.15, O–Ru 2.16, O–Ru 2.31"], "packings_relaxed_with_the_potential": 239, "DFT's_other_packings_above_it_eV_per_molecule": [0.0, 0.04, 0.12]}, {"molecules_per_nm²": 3.97, "area_per_molecule_Å²": 25.2, "molecules_in_the_cell": 1, "k_points": "8×9", "energy_of_the_equation_per_molecule_eV": {"rev-vdW-DF2": -3.02, "r²SCAN+rVV10": -3.36, "optB88-vdW": -3.53, "BEEF-vdW": -2.35}, "energy_per_area_in_rev-vdW-DF2_eV_per_nm²": -12.0, "change_of_work_function_eV": {"rev-vdW-DF2": -1.51, "r²SCAN+rVV10": -1.48, "optB88-vdW": -1.46, "BEEF-vdW": -1.29}, "work_function_of_the_clean_slab_eV": {"rev-vdW-DF2": 5.34, "r²SCAN+rVV10": 5.17, "optB88-vdW": 5.32, "BEEF-vdW": 5.23}, "tilt_of_each_tail_degrees": [45], "thickness_Å": 15.2, "gauche_bonds_within_the_cell's_tails": 0, "each_molecule's_bonds_to_the_face_Å": ["O–Ru 2.16, O–Ru 2.19, O–Ru 2.41"], "packings_relaxed_with_the_potential": 232, "DFT's_other_packings_above_it_eV_per_molecule": [0.11, 0.14]}, {"molecules_per_nm²": 3.17, "area_per_molecule_Å²": 31.5, "molecules_in_the_cell": 1, "k_points": "6×9", "energy_of_the_equation_per_molecule_eV": {"rev-vdW-DF2": -2.94, "r²SCAN+rVV10": -3.24, "optB88-vdW": -3.41, "BEEF-vdW": -2.37}, "energy_per_area_in_rev-vdW-DF2_eV_per_nm²": -9.3, "change_of_work_function_eV": {"rev-vdW-DF2": -1.58, "r²SCAN+rVV10": -1.57, "optB88-vdW": -1.54, "BEEF-vdW": -1.39}, "work_function_of_the_clean_slab_eV": {"rev-vdW-DF2": 5.34, "r²SCAN+rVV10": 5.17, "optB88-vdW": 5.32, "BEEF-vdW": 5.23}, "tilt_of_each_tail_degrees": [53], "thickness_Å": 13.7, "gauche_bonds_within_the_cell's_tails": 0, "each_molecule's_bonds_to_the_face_Å": ["O–Ru 2.14, O–Ru 2.17, O–Ru 2.57"], "packings_relaxed_with_the_potential": 240, "DFT's_other_packings_above_it_eV_per_molecule": [0.0, 0.0, 0.0]}], "between_the_densities": {"molecules_per_nm²_with_the_lowest_energy_per_molecule": {"rev-vdW-DF2": 4.54, "r²SCAN+rVV10": 4.54, "optB88-vdW": 3.97, "BEEF-vdW": 3.17}, "one_density_is_within_0.05_eV_of_the_lowest_in_every_method": true, "energy_of_each_added_molecule_eV": {"from 3.17 to 3.97 per nm²": {"rev-vdW-DF2": -3.3, "r²SCAN+rVV10": -3.8, "optB88-vdW": -4.0, "BEEF-vdW": -2.3}, "from 3.97 to 4.54 per nm²": {"rev-vdW-DF2": -3.1, "r²SCAN+rVV10": -3.7, "optB88-vdW": -3.5, "BEEF-vdW": -1.4}}, "note": "An added molecule's energy is a small difference between two layers, which magnifies their errors several times."}, "structure_of_one_layer": {"molecules_per_nm²": 3.97, "cell_Å": [[-5.394, 0.0, 0.0], [0.0, -4.671, 0.0], [0.0, 0.0, 42.0]], "atoms_Å": ["Ru -4.05 -0.78 1.00 held", "Ru -2.70 -1.56 3.13 held", "Ru -4.04 -0.78 5.27", "Ru -2.70 -1.56 7.30", "Ru -1.35 -0.78 1.00 held", "Ru 0.00 -1.56 3.13 held", "Ru -1.35 -0.78 5.27", "Ru -0.01 -1.57 7.32", "Ru -2.70 -3.11 1.00 held", "Ru -1.35 -3.89 3.13 held", "Ru -2.70 -3.12 5.27", "Ru -1.37 -3.90 7.34", "Ru 0.00 -3.11 1.00 held", "Ru -4.05 -3.89 3.13 held", "Ru 0.00 -3.13 5.27", "Ru -4.02 -3.90 7.34", "O -3.97 -3.70 9.50", "P -5.23 -3.05 10.04", "O -5.57 -1.65 9.50", "O -6.52 -3.97 9.74", "C -5.07 -2.86 11.83", "C -3.75 -2.16 12.20", "C -3.76 -1.59 13.62", "C -2.41 -1.02 14.05", "C -2.46 -0.27 15.38", "C -1.10 0.23 15.85", "C -1.16 1.04 17.14", "C 0.21 1.50 17.65", "C 0.12 2.32 18.94", "C 1.48 2.74 19.48", "C 1.35 3.51 20.81", "C 2.67 3.88 21.42", "F 2.52 4.61 22.56", "F 3.43 2.78 21.74", "F 3.45 4.64 20.56", "H -6.24 -4.97 9.78", "H -5.15 -3.85 12.31", "H -5.94 -2.27 12.16", "H -2.92 -2.88 12.07", "H -3.55 -1.34 11.48", "H -4.54 -0.80 13.68", "H -4.08 -2.38 14.33", "H -2.04 -0.34 13.26", "H -1.68 -1.84 14.12", "H -2.90 -0.92 16.16", "H -3.15 0.59 15.29", "H -0.42 -0.64 15.99", "H -0.63 0.84 15.05", "H -1.66 0.45 17.93", "H -1.81 1.93 16.98", "H 0.72 2.09 16.86", "H 0.85 0.61 17.82", "H -0.42 1.74 19.70", "H -0.50 3.22 18.76", "H 2.11 1.85 19.64", "H 2.01 3.37 18.74", "H 0.80 2.91 21.55", "H 0.78 4.44 20.67"]}, "run_times": ["rev-vdW-DF2 relaxation of a molecule in VASP, with the learned potential PET-MAD-S choosing the steps, 4 runs (43 atoms): 434 to 1,027 s each on 32 vCPUs (AMD EPYC).", "single points of a molecule in VASP, in rev-vdW-DF2, optB88-vdW, BEEF-vdW (43 atoms): 532 s on 32 vCPUs (AMD EPYC).", "single points of a molecule in VASP, in r²SCAN+rVV10 (43 atoms): 418 s on 32 vCPUs (AMD EPYC).", "rev-vdW-DF2 relaxation of a molecule in VASP, with the learned potential PET-MAD-S choosing the steps (2 atoms): 160 s on 8 vCPUs (AMD EPYC).", "single points of a molecule in VASP, in rev-vdW-DF2, optB88-vdW, BEEF-vdW (2 atoms): 206 s on 8 vCPUs (AMD EPYC).", "single points of a molecule in VASP, in r²SCAN+rVV10 (2 atoms): 183 s on 8 vCPUs (AMD EPYC).", "search over packings with the learned potential PET-MAD-S and D3, 6 runs (52 to 112 atoms): 262 to 1,131 s each on 32 vCPUs (AMD EPYC, Intel Xeon).", "rev-vdW-DF2 relaxation in VASP, with the learned potential PET-MAD-S choosing the steps, 11 runs (58 to 112 atoms): 1,010 to 10,317 s each on 32 vCPUs (AMD EPYC, Intel Xeon).", "rev-vdW-DF2 relaxation in VASP, with the learned potential PET-MAD-S choosing the steps, 7 runs (16 to 28 atoms): 628 to 3,980 s each on 16 vCPUs (AMD EPYC, Intel Xeon).", "single points in VASP, in rev-vdW-DF2, optB88-vdW, BEEF-vdW, 4 runs (58 to 112 atoms): 2,429 to 6,307 s each on 32 vCPUs (AMD EPYC, Intel Xeon).", "single points in VASP, in r²SCAN+rVV10, 6 runs (16 to 112 atoms): 1,466 to 9,589 s each on 32 vCPUs (AMD EPYC, Intel Xeon).", "single points in VASP, in rev-vdW-DF2, with spin, 3 runs (58 to 112 atoms): 799 to 2,611 s each on 32 vCPUs (AMD EPYC, Intel Xeon).", "single points in VASP, in rev-vdW-DF2, optB88-vdW, BEEF-vdW, 4 runs (16 to 28 atoms): 3,461 to 6,233 s each on 16 vCPUs (AMD EPYC).", "search over packings with the learned potential PET-MAD-S and D3, 12 runs (28 to 62 atoms): 126 to 832 s each on 16 vCPUs (AMD EPYC, Intel Xeon)."]}